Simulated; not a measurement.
{"formula": "BaAuCmSe3", "space_group": "Cmcm", "property": "magnetic ground state among collinear orders", "method": {"name": "r²SCAN+rVV10", "program": "dft", "known_error": "On compounds of Ce, Yb and the actinides in our tests, it told rightly whether a magnet has a net moment or is an antiferromagnet in 29 of 41, and gave moments to 30 of 43 that have no magnetic order."}, "notes": ["The moments are spins alone, and a site's is that within a sphere whose radius is about 0.4 of its atom's shortest bond.", "The values with spin–orbit coupling rest on a further run, with no atom moved and the spins started along c. All the others leave it out.", "Nearly all the compounds of Cm from which the hull is built are copies of like elements' compounds, so a missing competing phase is likelier than usual.", "The gap in r²SCAN+rVV10 is typically 20 to 30% too narrow, by our tests."], "caution": "Some of these results are doubtful; see the notes after them.", "values": {"magnetic_order": "antiferromagnetic", "kind_of_order_is_decided_in_this_method": true, "net_moment_μB_per_formula_unit": 0.0, "site_moments_μB": {"Cm": [6.74, -6.74]}, "with_spin_orbit": {"sizes_of_spin_moments_μB": {"Cm": 6.57}}, "without_it_on_the_same_k_points": {"sizes_of_spin_moments_μB": {"Cm": 6.74}}, "list_of_orders": [{"order": "the ground state's order (spins opposed in all of the Cm–Cm pairs at 4.26 Å, all at 5.39 Å and half at 7.38 Å)", "energy_meV_per_magnetic_atom": -3.4}, {"order": "spins opposed in all of the Cm–Cm pairs at 4.26 Å, half at 5.39 Å and half at 7.38 Å", "energy_meV_per_magnetic_atom": -3.2}, {"order": "spins opposed in all of the Cm–Cm pairs at 4.26 Å, none at 5.39 Å and half at 7.38 Å", "energy_meV_per_magnetic_atom": -3.0}, {"order": "spins opposed in none of the Cm–Cm pairs at 4.26 Å, all at 5.39 Å and all at 7.38 Å", "energy_meV_per_magnetic_atom": -2.8}, {"order": "parallel spins", "energy_meV_per_magnetic_atom": 0}]}, "structure": {"cell": {"a": 4.255, "b": 14.132, "c": 10.777}, "sites": [["Ba", "4c", 0, 0.2486, 0.25], ["Au", "4c", 0, 0.5353, 0.25], ["Cm", "4a", 0, 0, 0], ["Se", "4c", 0, 0.9203, 0.25], ["Se", "8f", 0, 0.3597, 0.5525]], "relaxed_in": "r²SCAN+rVV10", "starting_structure": "a guess, made by putting other elements into another crystal's structure, with its cell estimated from like compounds, by learned potentials and a fit to DFT's volumes"}, "ground_state": {"method": "r²SCAN+rVV10", "program": "dft", "energy_above_hull_meV_per_atom": 0}, "notes_on_the_results": {"notes": ["By their coarse meshes of k-points, the list's energies can be several meV off.", "Spins are opposed in all of the Cm–Cm pairs at 4.26 Å and in all at 5.39 Å. The spins form alternating (112) layers, 3.2 Å apart.", "This is the lowest state found from nine collinear starts. The list's distances and energies, per Cm, are from rougher runs with fewer k-points, on the structure relaxed from parallel spins. With the full k-points, and relaxed only where that promised a gain, this state lies 3.1 meV per Cm below parallel spins. Relaxing this order promised next to no gain, so its structure is the one to which the parallel start relaxed. The list leaves out further states, from −2.8 up."]}}